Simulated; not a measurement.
{"formula": "SrHf4(AsO4)6", "space_group": "R-3", "property": "surface energy and band edges", "of": {"face": "(0 1 -1 2)", "terminations": ["SrO (out of SrO2), with O at 0.15 Å beneath it as cut", "O (out of SrO2), with O at 0.17 Å beneath it as cut"]}, "method": {"name": "r²SCAN on a slab", "program": "dft"}, "notes": ["The cut shares one plane's atoms unevenly between the two sides, and a face that ends in a whole plane can have very different values.", "The cut breaks 4.7 Hf–O (2.04 to 2.12 Å) and 3.5 Sr–O (2.60 Å) bonds per nm², for the two new faces together.", "The slab's two sides differ, so its energy and stress are their means, and any pair of numbers is in the order of the terminations.", "The slab is bare and stoichiometric. A learned potential (PET-OMat) chose its cut.", "The values leave out spin–orbit coupling.", "The remaining notes are on the crystal's structure and ground state.", "The gap in r²SCAN is typically 20 to 30% too narrow, by our tests."], "caution": "Some of these results are doubtful; see the notes after them.", "values": {"mean_surface_energy_J_per_m2": null, "ionisation_energy_eV": null, "electron_affinity_eV": null}, "structure": {"cell": {"a": 8.931, "c": 23.975}, "sites": [["Sr", "3a", 0, 0, 0], ["Hf", "6c", 0, 0, 0.1466], ["Hf", "6c", 0, 0, 0.3553], ["As", "18f", 0.0058, 0.2863, 0.748], ["O", "18f", 0.0044, 0.8119, 0.1914], ["O", "18f", 0.0148, 0.182, 0.0866], ["O", "18f", 0.0746, 0.2184, 0.4012], ["O", "18f", 0.0819, 0.2162, 0.6963]], "relaxed_in": "r²SCAN", "starting_structure": "a guess, made by putting other elements into another crystal's structure, and relaxing or resizing it with learned potentials", "slab": {"atoms": 105, "thickness_A": 19.5, "surface_cell": {"a": 8.93, "b": 9.51, "gamma": 90.0}}}, "ground_state": {"method": "r²SCAN", "program": "dft", "energy_above_hull_meV_per_atom": 0, "magnetic_order": "none"}, "notes_on_the_results": {"notes": ["As cut, the slab has an electric field inside, from a polar cut or from charge that passes between its sides, and it wasn't relaxed. Another termination of this face needn't have one. Such a field tilts a slab's levels, and makes its energy depend on its thickness. So its figures are unreliable, and none is given as a value."], "on_the_method": {"known_error": "None applies, since it gives no value."}}, "run_times": {"this_property": ["The learned potential PET-OMat, first guess at the structure, which DFT may not use (35 atoms): 10 s on 4 vCPUs (AMD EPYC).", "The learned potential PET-OMat, screening and relaxations of candidate slabs, 4 runs: from 98 s (at most 128 atoms, 1 face) to 18 min (at most 128 atoms, 9 faces) on 16 vCPUs (AMD EPYC), summing to 34 min.", "r²SCAN relaxation in a fixed cell, 6 runs (4 k-points, cell with vacuum): from 20 s (70 atoms, 6 steps) to 4.2 min (175 atoms, 7 steps) on 16 vCPUs, summing to 11 min.", "r²SCAN single point, 17 runs: from 10 s (35 atoms, 36 k-points) to 17 min (105 atoms, 42 k-points, cell with vacuum) on 16 vCPUs, summing to 49 min.", "r²SCAN single point with band energies, 3 runs (cell with vacuum): from 79 s (105 atoms, 9 k-points, bands at 8 k-points) to 4.3 min (105 atoms, 9 k-points, bands at 17 k-points) on 16 vCPUs, summing to 9.8 min.", "r²SCAN single point with band energies (35 atoms, 16 k-points, bands at 1 k-point): 11 s on 4 vCPUs (Intel Xeon).", "HSE06 single point with band energies (35 atoms, 16 k-points, bands at 2 k-points): 77 s on 16 vCPUs (Intel Xeon).", "HSE06 single point, 3 runs (cell with vacuum): from 2.5 min to 3.7 min (both of those: 70 atoms, 4 k-points) on 16 vCPUs (Intel Xeon), summing to 9.5 min.", "Together these used 30 vCPU-hours.", "These runs were for 5 cuts of its faces together."]}}